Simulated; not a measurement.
{"formula": "Ca3Ga2Al3", "space_group": "P6_3/mmc", "property": "plasma frequency and Fermi velocity", "method": {"name": "r²SCAN", "program": "The DFT code and BoltzTraP2 26.3.1", "known_error": "In our tests on 28 metals, its plasma frequencies missed the measured ones by 13% in the median and were mostly too high, most of all in the magnets Fe and FeSn, at 1.7 and 2.6 times the measured."}, "notes": ["BoltzTraP2 interpolated the bands from 864 irreducible k-points. The sums over the Fermi surface are at 300 K, without spin–orbit coupling. The plasma frequency is Drude's, unscreened. All electrons are taken to have one mean free path λ, which isn't calculated. Correlations that make electrons heavier are left out."], "structure": {"cell": {"a": 5.51, "c": 13.756}, "sites": [["Ca", "2a", 0, 0, 0], ["Ca", "4f", "1/3", "2/3", 0.1231], ["Ga", "4f", "1/3", "2/3", 0.5958], ["Al", "6h", 0.8365, 0.673, 0.25]], "relaxed_in": "r²SCAN", "starting_structure": "a guess, made by putting other elements into another crystal's structure, and relaxing or resizing it with learned potentials"}, "values": {"plasma_frequency_eV": 3.5, "rms_fermi_velocity_1e5_m_per_s": 5.74, "resistivity_times_mean_free_path_1e-16_ohm_m2": 23.7, "lowest_plasma_frequency_eV": 3.35, "highest_plasma_frequency_eV": 3.58, "resistivity_times_mean_free_path_along_best_axis_1e-16_ohm_m2": 23.0, "resistivity_times_mean_free_path_along_worst_axis_1e-16_ohm_m2": 25.1}, "ground_state": {"method": "r²SCAN", "program": "dft", "energy_above_hull_meV_per_atom": 6, "magnetic_order": "none"}, "notes_on_the_results": {"notes": ["The plasma frequency is 3.58 eV in the ab plane and 3.35 along c, with a root mean square of 3.50. On their own k-mesh, these sums have 0.32 states per eV and atom at the Fermi level.", "The resistivity times λ is 23.0 × 10⁻¹⁶ Ω m² in the ab plane and 25.1 along c, with a harmonic mean of 23.7."]}, "run_times": {"this_property": ["r²SCAN single point with band energies, 9 runs (16 atoms, 147 k-points): from 7 s (bands at 36 k-points) to 36 s (bands at 864 k-points) on 16 vCPUs (AMD EPYC), summing to 2.8 min.", "BoltzTraP2, band interpolation and Boltzmann transport, 5 runs (16 atoms, 7 bands): from 4 s (36 irreducible k-points) to 10 s (864 irreducible k-points) on 4 vCPUs (AMD EPYC), summing to 27 s.", "Together these used 46 vCPU-minutes."]}}